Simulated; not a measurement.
{"reaction": "TiCl4 + (CH3)3CNH2 → Ti((CH3)3CNH)Cl3 + HCl", "what": "Protolysis in the gas: the (CH3)3CNH of (CH3)3CNH2 takes the place of Cl on Ti, and that leaves with its H.", "about": "One reaction of two uncharged molecules in the gas. The first is a precursor for atomic layer or chemical vapour deposition, a fragment of one or the product of its earlier exchanges, and the other a co-reactant, etchant, by-product or radical that it may meet. Such reactions run where doses overlap, and are only analogues of those on a surface. The reaction was listed by rule, so the same pair may react faster in another way, and its molecules may never have been made. Each is taken as a monomer, though some, such as BH3 and many of Al's, dimerise. Formulas show which atoms are joined, and no multiple bonds.", "method": {"program": "PySCF 2.15.1, in Gaussian basis sets with density fitting. Elements beyond Kr have scalar-relativistic core potentials, and lighter ones no relativity.", "search": "The learned potential OrbMol-v2 searched each molecule's shapes, conformers and spins. It sought the path from random guesses with the bonds half made, and by drawing the free molecules together, and followed each saddle down on both sides. Isomers of one complex are taken to interconvert freely.", "structures": "The lowest few forms of each molecule and the lowest path's saddles were relaxed in ωB97X-D3(BJ), in def2-TZVP with def2-SVP on C and H. So were that path's intermediates, and the reactants' complex and the deepest one where the potential binds them by over 34 kJ/mol, in one whole spin. That functional also gave the harmonic vibrations (by finite differences), the dipoles, the Mayer bond orders and the Hirshfeld charges, whose free atoms are spherical, spin-restricted Hartree–Fock ones.", "energies": "Single points on those structures in def2-TZVPD, with no counterpoise correction. ωB97M-V is the main method, and each molecule has the spin that is lowest in it. Open shells are unrestricted, and so is a singlet saddle, pair's complex or molecule with a partly filled d shell, where ωB97X-D3(BJ) finds that lower. Those states were tested for stability only in that functional, from which the others start. The d⁰ molecules of Cr, Ru and Os were tested too, unless a doubt says otherwise, but are taken as open shells only where all four functionals prefer that by 8 kJ/mol or more, since exact exchange favours it. Other singlet molecules are restricted and untested. r²SCAN has no exact exchange, and usually puts barriers too low. Spin–orbit coupling is left out, but for the levels of free O, OH and halogen atoms, which are from separate first-order PBE0 runs in our DFT code.", "CCSD(T)": "On restricted Hartree–Fock orbitals with a frozen core, in def2-TZVPP, plus MP2's change on going to def2-QZVPP. It isn't extrapolated to a complete basis. Transition metals' outer s and p shells, and the d shells of Ga to Br and In to I, are correlated in these valence bases with no counterpoise correction, which overbinds their saddles and complexes (by up to 26 kJ/mol, or 39%, in a few tests in MP2).", "thermal_terms": "Ideal gases at 1 bar, of rigid rotors with unscaled harmonic vibrations, each in one conformer. The entropy of modes under about 100 cm⁻¹ is damped by Grimme's formula. All the methods share these terms.", "rates": "Transition-state theory from the free reactants over each saddle, with Eckart's tunnelling. That is in series with their meeting, as hard spheres 5 Å across, and with the products' parting, by detailed balance with such a meeting (or for a single product, with its falling apart at kT/h). They're forward rates, in the limit of high pressure, with any complex in a steady state. An error of 10 kJ/mol changes one eightfold at 300 °C. The shared entropies' error can be tenfold too, and isn't in the spread."}, "known_errors": ["Against measurements on small molecules, ωB97M-V missed three of our five marks. Its reaction enthalpies are off by 7 kJ/mol on average (8%) in 27 cases with no transition metal, which passed, and by 20 (24%) in 14 with one, which missed. Its 16 rates of abstraction are off threefold on average, which passed. Its 12 other rates are off twentyfold, and their changes between like cases by 106%, which missed. The worst are its only two of transition metals: Ti(NMe2)4 with NH3 is ten million times too slow, for no known reason, and Fe(CO)4 with H2, which changes spin, 20,000 times too fast. Its 20 activation energies are off by 7 kJ/mol (42%), which missed. In that order CCSD(T), which lacks that Ti case, is off by 6%, 16%, elevenfold, eightfold and 21%. Four more cases have no calculated rate. Nearly all the rates are of silanes and germanes, and none is of Mo, W, Ru, Rh or Ir, nor of an exchange between centres, a silylation, an addition to an oxo or a transfer of O.", "In 47 random cases with a rate, most of them small, a separate search from other random starts gave one over ten times higher in 1 (2%), by 300,000 times, and over ten times lower in 2.", "DFT refines only the potential's lowest saddle for a stage, unless that fails. "], "molecules": {"TiCl4": {"spin": "singlet", "reacting_bonds": ["Ti–Cl 2.16 Å, order 1.20"], "dipole_D": 0.0, "symmetry_number": 12}, "(CH3)3CNH2": {"spin": "singlet", "reacting_bonds": ["H–N 1.02 Å, order 0.99"], "dipole_D": 1.29, "symmetry_number": 1}, "Ti((CH3)3CNH)Cl3": {"spin": "singlet", "reacting_bonds": ["Ti–N 1.82 Å, order 1.28"], "dipole_D": 4.3, "symmetry_number": 1}, "HCl": {"spin": "singlet", "reacting_bonds": ["H–Cl 1.28 Å, order 0.99"], "dipole_D": 1.26, "symmetry_number": 1}}, "reaction_enthalpy_at_298_K_kJ_mol": {"ωB97M-V": 31.3, "PW6B95-D3(BJ)": 35.9, "PBE0-D3(BJ)": 35.1, "r²SCAN-D4": 41.6, "CCSD(T)": 27.8, "range": "13.8 kJ/mol, 40% of their mean size", "signs": "agree"}, "of_which_zero_point_kJ_mol": -13.6, "reaction_entropy_at_298_K_J_mol_K": -8.1, "ωB97M-V_reaction_free_energy_at_1_bar_kJ_mol": {"100 °C": 35.1, "200 °C": 36.7, "300 °C": 38.3, "400 °C": 39.8}, "paths": [{"whole_spin": "singlet", "tries": 160, "path": "The lowest found. A lower one may exist.", "stages": [{"saddle_between": "the reactants' complex and the products' complex, by descents on the potential, whose saddle is like this one", "imaginary_mode_cm-1": "690i", "enthalpy_over_the_free_reactants_at_298_K_kJ_mol": {"ωB97M-V": 53.8, "PW6B95-D3(BJ)": 52.6, "PBE0-D3(BJ)": 42.2, "r²SCAN-D4": 43.0, "range": "11.6 kJ/mol, 24% of their mean size", "signs": "agree"}, "of_which_zero_point_kJ_mol": -12.1, "entropy_at_298_K_J_mol_K": -163.6, "parting": ["Ti–Cl 3.00 Å, order 0.32", "H–N 1.43 Å, order 0.24"], "forming": ["Ti–N 1.93 Å, order 0.94", "H–Cl 1.45 Å, order 0.67"], "charge_on_the_first_reactants_atoms_e": -0.18, "structure_Å": "Ti 0.00 0.00 0.00; Cl -0.44 0.55 2.06; Cl 0.72 1.86 -0.85; Cl -1.93 -0.72 -0.70; Cl 0.96 -1.24 -2.55; C 0.17 -3.14 0.85; H -0.15 -3.24 -0.19; H -0.58 -2.54 1.39; H 0.19 -4.14 1.31; C 1.56 -2.50 0.94; C 2.60 -3.37 0.23; H 3.59 -2.90 0.24; H 2.68 -4.35 0.73; H 2.31 -3.55 -0.82; C 1.96 -2.26 2.40; H 2.96 -1.79 2.46; H 2.00 -3.22 2.94; H 1.24 -1.61 2.90; N 1.50 -1.18 0.23; H 1.43 -1.36 -1.18; H 2.36 -0.65 0.39"}], "lowest_complexes_found": [{"what": "the reactants' complex", "enthalpy_over_the_free_reactants_at_298_K_kJ_mol": {"ωB97M-V": -66.5, "PW6B95-D3(BJ)": -66.7, "PBE0-D3(BJ)": -68.0, "r²SCAN-D4": -62.5, "range": "5.5 kJ/mol, 8% of their mean size", "signs": "agree"}, "entropy_at_298_K_J_mol_K": -163.0, "parting": ["Ti–Cl 2.21 Å, order 1.09", "H–N 1.02 Å, order 0.95"], "forming": ["Ti–N 2.31 Å, order 0.42", "H–Cl 2.60 Å, order 0.02"], "charge_on_the_first_reactants_atoms_e": -0.22}]}], "rates": {"°C": [100, 200, 300, 400], "log10_rate_constant_cm3_per_molecule_and_s": {"ωB97M-V": [-22.5, -20.9, -19.8, -19.0], "PW6B95-D3(BJ)": [-22.3, -20.7, -19.7, -18.9], "PBE0-D3(BJ)": [-20.9, -19.6, -18.7, -18.1], "r²SCAN-D4": [-21.0, -19.7, -18.8, -18.2], "range": [1.6, 1.3, 1.1, 0.9]}, "ωB97M-V_log10_chance_per_collision": [-13.0, -11.4, -10.4, -9.6], "ωB97M-V_limited_at_300_°C_by": "a saddle", "ωB97M-V_tunnelling_factor_at_the_highest_saddle": [1.4, 1.2, 1.1, 1.1]}, "run_times": ["search over shapes, conformers and spins, with the learned potential OrbMol-v2, 4 runs (2 to 19 atoms): 10 to 80 s each on 4 vCPUs (AMD EPYC, Intel Xeon).", "ωB97X-D3(BJ) relaxations and vibrations, and single points in four functionals, in PySCF, 2 runs (5 to 19 atoms): 186 to 1,914 s each on 8 vCPUs (AMD EPYC).", "ωB97X-D3(BJ) relaxations and vibrations, and single points in four functionals, in PySCF, 2 runs (2 to 16 atoms): 8 to 340 s each on 4 vCPUs (AMD EPYC).", "search for a reaction's path, with the learned potential OrbMol-v2, 2 runs (21 atoms): 617 to 794 s each on 16 vCPUs (AMD EPYC).", "ωB97X-D3(BJ) saddle search and vibrations, and single points in four functionals, in PySCF (21 atoms): 1,758 s on 16 vCPUs (AMD EPYC).", "ωB97X-D3(BJ) relaxation of a complex, its vibrations, and single points in four functionals, in PySCF (21 atoms): 1,570 s on 16 vCPUs (AMD EPYC).", "CCSD(T) in a triple-zeta basis, and MP2 in that and a quadruple-zeta one, in PySCF (5 atoms): 423 s on 8 vCPUs (AMD EPYC).", "CCSD(T) in a triple-zeta basis, and MP2 in that and a quadruple-zeta one, in PySCF (16 atoms): 439 s on 16 vCPUs (AMD EPYC).", "CCSD(T) in a triple-zeta basis, and MP2 in that and a quadruple-zeta one, in PySCF (19 atoms): 7,212 s on 32 vCPUs (Intel Xeon).", "CCSD(T) in a triple-zeta basis, and MP2 in that and a quadruple-zeta one, in PySCF (2 atoms): 4 s on 4 vCPUs (AMD EPYC)."]}